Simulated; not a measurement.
{"property": "cleavage with guests", "host": "Cu", "host_structure": "fcc", "plane": "(1 1 1)", "guest": "V on Cu sites", "coverage": "4.52 per nm², which is 1 in 4 of the plane's own cells", "series": ["The cleavage of fcc Cu on (1 1 1), with guests on Cu sites, 1 in 4 cells", "The cleavage of fcc Cu on (1 1 1), with V on Cu sites"], "definition": "The guests lie in an ordered sheet at the cut. The work of separation is the energy to part the crystal at a cut, per unit area, and so is the sum of the two new faces' energies. The rigid one moves the two sides apart with no atom relaxed, and the traction is its slope with the opening. The relaxed work's change for each guest is the guest's energy on the new face less that in the crystal, which is the segregation energy in Rice and Wang's theory of embrittlement. A negative one weakens the crystal. The number of guests is fixed, as in a fast fracture, and every cell is neutral. The relaxed work takes them from their lowest form in the crystal to their lowest on a face, and the rigid one parts the crystal as it has relaxed around them. The rigid values are those of one cut. The cut one layer further along, or one that leaves the guests on the other half, can be weaker. Other defects of the same atoms in the crystal, such as an interstitial guest beside a vacancy, weren't searched, and may be lower. The z axis is the plane's normal, so a slab's upper face is (1 1 1).", "method": "r²SCAN in VASP 6.6.1 (a patched build), on 28 sites that are 14.4 Å thick, in a cell of 5.05 × 5.05 Å at 60°, with about 12.5 Å of vacuum once they're apart. The learned potential PET-MAD ranked the plane's cuts, of which r²SCAN's lowest was taken, and searched the clean faces for a reconstruction in this cell. It then relaxed the guest from the faces' outermost Cu sites, and from each sort of Cu site in the crystal, in 22 relaxations. r²SCAN relaxed the lowest forms, and every value and structure here is DFT's. In the crystal the plane's lattice and the cell's lean were held, and its height relaxed on the coarser mesh, so the traction at no opening isn't quite zero. The guest started from 6 and 2 μB, which VASP spreads over all its valence electrons, so that its d shell gets under half. Proposed forms in which a layer peels off, or a whole dense plane of a clean face slides onto other sites, were left out, since in a metastable crystal they begin another phase. The slab's middle, with 4 of its atoms, was held as in the crystal. The rest was relaxed on 36 k-points, and the energy is on 108 k-points, with Methfessel–Paxton smearing of 0.3 eV and, where its faces differ, a dipole correction. A relaxation had that only if the slab has a gap and its two vacuum levels differ by over 1 eV. The closed cell has the same points in the plane, and its cut was opened by lengthening its third vector, with fewer points along that as it opens, which can move the curve's tail by up to 3% of the work. All values are from plane waves to 600 eV and the PAW datasets Cu_GW and V_sv_GW. Stresses were corrected for the basis's Pulay stress. The clean cells were run without spin. PBEsol, RPBE and r²SCAN+rVV10 repeated the key energies, and the traction at r²SCAN's peak, as single points on its structures, strained to their own lattices, but for r²SCAN+rVV10, which is on r²SCAN's. The other functionals had the starting moments of r²SCAN's magnetic states, and tried no others. Bader's charges are from critic2. Neighbours are listed out to 3.08 Å, or to 1.22 times the nearest one's distance if that is more, and gaps are those on the k-mesh. There is no spin–orbit coupling, zero-point motion or temperature.", "known_errors": "On the cases calculated so far, the main method missed its check against published measurements, most of them taken from abstracts or at second hand: against solutes' measured enthalpies of segregation to elements' surfaces, the sign was right in 63 of 69. The size was off by 85% (0.33 eV) at the median of 30, and typically 1.7 times the measured one, and the order was right in 87% of the pairs whose measurements differ by over 30%. In a few tests, a finer k-mesh, a thicker slab or single points in a second code, our DFT code, moved a guest's change in the relaxed work by about 0.01 eV, or under 1% of its cell's work. A harder search of 9 random cases moved none by over 0.01 eV. Those forms are included, but a face, or a guest on a site, may have a lower one too. The changes in the rigid work and the traction depend far more on the guest's form, and on how it lies to the cut: with N in AlN, two equally low forms give the first as 0.0 and −1.0 eV. ", "agreement_on_that_change": "The methods agree on the sign. They span 0.21 eV, or 165% of their mean size.", "change_in_the_rigid_work_eV_per_guest": {"PBEsol": 0.2, "RPBE": 0.28}, "change_in_the_peak_traction_percent": {"r2SCAN": 3.9, "PBEsol": 3.7, "RPBE": 5.9, "r2SCAN+rVV10": 3.5}, "agreement_on_the_traction's_change": "The methods agree on the sign. They span 2.4 percentage points, or 56% of their mean size.", "relaxed_work_of_separation_J_per_m2": {"with_guests": {"r2SCAN": 3.18, "PBEsol": 3.41, "RPBE": 2.4, "r2SCAN+rVV10": 3.75}, "clean": {"r2SCAN": 3.14, "PBEsol": 3.29, "RPBE": 2.22, "r2SCAN+rVV10": 3.72}}, "peak_traction_GPa": {"with_guests": {"r2SCAN": 23.1, "PBEsol": 24.6, "RPBE": 18.4, "r2SCAN+rVV10": 24.9}, "clean": {"r2SCAN": 22.2, "PBEsol": 23.7, "RPBE": 17.3, "r2SCAN+rVV10": 24.0}}, "cut": {"bonds_broken_in_the_cell": "12 Cu–Cu of 2.53 Å", "outermost_atoms": "4 Cu on both faces", "gap_between_its_atomic_planes_ang": 2.06}, "perfect_crystal_r2SCAN": {"space_group": "Fm-3m (225)", "conventional_cell_to_which_the_indices_refer": {"a_ang": 3.573}, "atoms": [{"element": "Cu", "neighbours_ang": "12 Cu at 2.527", "bader_charge_e": 0.0}]}, "guest_in_the_crystal_r2SCAN": {"distance_from_the_cut's_middle_ang": 1.06, "neighbours_ang": "6 Cu at 2.527, 6 Cu at 2.580", "bader_charge_e": 0.97, "moment_muB": 1.96, "expansion_along_the_normal_ang": 0.1, "starts_on_the_coarser_mesh": [{"start": "one of the search's, from 6 μB on the guest", "ended": "as the one given"}, {"start": "one of the search's, from 2 μB on the guest", "energy_eV": 0.0}], "structure": {"cell_ang": [[5.053, 0.0, 0.0], [2.527, 4.376, 0.0], [-2.527, -1.459, 14.545]], "atoms_ang": ["Cu 1.263 0.729 1.032", "Cu 2.523 1.457 3.133", "Cu 3.790 2.188 5.196", "Cu 5.051 2.916 7.264", "Cu 6.317 3.647 9.308", "Cu 7.571 4.371 11.385", "Cu 2.518 2.923 1.082", "Cu 3.790 3.652 3.133", "Cu 5.051 4.378 5.203", "Cu 6.317 5.108 7.264", "Cu 7.576 5.837 9.334", "Cu 8.844 6.575 11.385", "Cu 10.107 7.294 13.506", "Cu 3.790 0.719 1.082", "Cu 5.057 1.457 3.133", "Cu 6.317 2.186 5.203", "Cu 7.582 2.916 7.264", "Cu 8.844 3.642 9.334", "Cu 10.116 4.371 11.385", "Cu 11.370 5.106 13.506", "Cu 5.062 2.923 1.082", "Cu 6.317 3.647 3.160", "Cu 7.582 4.378 5.203", "Cu 8.844 5.106 7.272", "Cu 10.111 5.837 9.334", "Cu 11.370 6.565 11.435", "Cu 12.634 7.294 13.506", "V 8.844 5.106 13.506"]}}, "guest_on_a_face_r2SCAN": {"face": "upper", "height_over_the_host's_outermost_atom_ang": 0.28, "neighbours_ang": "6 Cu at 2.542, 3 Cu at 2.721", "bader_charge_e": 0.89, "moment_muB": 2.21, "work_function_eV": {"upper_face": 4.63, "lower_face": 4.85}, "moment_muB_per_cell": 3.15, "starts_on_the_coarser_mesh": [{"start": "one of the search's, from 6 μB on the guest", "ended": "as the one given"}, {"start": "one of the search's, from 2 μB on the guest", "energy_eV": 0.0}], "structure": {"cell_ang": [[5.053, 0.0, 0.0], [2.527, 4.376, 0.0], [0.0, 0.0, 24.9]], "atoms_ang": ["Cu 1.264 0.728 6.293", "Cu 2.527 1.458 8.335", "Cu 3.790 2.187 10.384", "Cu 5.054 2.916 12.439", "Cu 6.317 3.646 14.505", "Cu 7.592 4.382 16.559", "Cu 2.527 2.916 6.291", "Cu 3.790 3.646 8.335", "Cu 5.054 4.375 10.384", "Cu 6.317 5.105 12.439", "Cu 7.579 5.835 14.497", "Cu 8.844 6.550 16.559", "Cu 10.109 7.292 18.587", "Cu 3.790 0.728 6.291", "Cu 5.053 1.458 8.335", "Cu 6.317 2.187 10.384", "Cu 7.580 2.916 12.439", "Cu 8.844 3.644 14.497", "Cu 10.095 4.382 16.559", "Cu 11.370 5.107 18.587", "Cu 5.054 2.916 6.291", "Cu 6.317 3.646 8.335", "Cu 7.580 4.375 10.384", "Cu 8.844 5.105 12.439", "Cu 10.108 5.835 14.497", "Cu 11.370 6.563 16.554", "Cu 12.631 7.292 18.587", "V 8.844 5.105 18.864"]}}, "clean_slab_r2SCAN": {"work_function_eV": 4.85, "largest_move_from_the_crystal's_sites_ang": 0.03}, "rigid_opening_with_guests_r2SCAN": {"columns": ["opening_ang", "energy_J_per_m2", "traction_GPa", "largest_moment_muB"], "rows": ["0 | 0.0 | 0.19 | 1.96", "0.25 | 0.282 | 18.9 | 2.04", "0.45 | 0.713 | 23.0 | 2.07", "0.5 | 0.829 | 23.1 | 2.08", "0.65 | 1.169 | 22.2 | 2.1", "0.9 | 1.683 | 18.7 | 2.12", "1.4 | 2.418 | 11.1 | 2.13", "2.2 | 2.987 | 4.18 | 2.13", "apart | 3.283 | – | 2.19"]}, "rigid_opening_clean_r2SCAN": {"columns": ["opening_ang", "energy_J_per_m2", "traction_GPa"], "rows": ["0 | 0.0 | -0.19", "0.25 | 0.274 | 18.7", "0.45 | 0.694 | 22.2", "0.65 | 1.133 | 21.2", "0.9 | 1.622 | 17.8", "1.4 | 2.318 | 10.5", "2.2 | 2.866 | 4.09", "apart | 3.148 | –"]}, "run_times": ["r²SCAN relaxation of the crystal, in VASP (1 atoms): 227 s on 16 vCPUs (AMD EPYC).", "a search of cuts and their faces on the learned potential PET-MAD (7 atoms): 66 s on 16 vCPUs (Intel Xeon).", "r²SCAN relaxation of a slab, in VASP (7 atoms): 104 s on 16 vCPUs (AMD EPYC).", "r²SCAN relaxation of a slab, from a shake, in VASP (7 atoms): 236 s on 16 vCPUs (AMD EPYC).", "a search of faces in a wider cell on the learned potential PET-MAD (28 atoms): 185 s on 16 vCPUs (AMD EPYC).", "r²SCAN relaxation of a slab, in VASP, 3 runs (28 atoms): 208 to 1,338 s each on 32 vCPUs (AMD EPYC).", "r²SCAN relaxation of a slab, from a shake, in VASP (28 atoms): 1,334 s on 32 vCPUs (AMD EPYC).", "a search of a guest's sites on the learned potential PET-MAD (28 atoms): 94 s on 16 vCPUs (AMD EPYC).", "r²SCAN single point of the closed cell, in VASP, 3 runs (28 atoms): 262 to 2,025 s each on 32 vCPUs (AMD EPYC, Intel Xeon).", "r²SCAN single point of a slab, in VASP, 4 runs (28 atoms): 342 to 4,607 s each on 32 vCPUs (AMD EPYC, Intel Xeon).", "r²SCAN single point of a partly opened cut, in VASP, 13 runs (28 atoms): 322 to 2,125 s each on 32 vCPUs (AMD EPYC, Intel Xeon).", "PBEsol relaxation of the crystal, in VASP (1 atoms): 38 s on 16 vCPUs (AMD EPYC).", "PBEsol single point of the closed cell, in VASP, 2 runs (28 atoms): 480 to 1,217 s each on 32 vCPUs (AMD EPYC).", "PBEsol single point of a slab, in VASP, 4 runs (28 atoms): 281 to 842 s each on 32 vCPUs (AMD EPYC, Intel Xeon).", "PBEsol single point of a partly opened cut, in VASP, 2 runs (28 atoms): 206 to 971 s each on 32 vCPUs (AMD EPYC).", "RPBE relaxation of the crystal, in VASP (1 atoms): 43 s on 16 vCPUs (AMD EPYC).", "RPBE single point of the closed cell, in VASP, 2 runs (28 atoms): 441 to 1,217 s each on 32 vCPUs (AMD EPYC).", "RPBE single point of a slab, in VASP, 4 runs (28 atoms): 289 to 1,370 s each on 32 vCPUs (AMD EPYC).", "RPBE single point of a partly opened cut, in VASP, 2 runs (28 atoms): 268 to 738 s each on 32 vCPUs (AMD EPYC, Intel Xeon).", "r²SCAN+rVV10 single point of the closed cell, in VASP, 2 runs (28 atoms): 982 to 2,661 s each on 32 vCPUs (AMD EPYC).", "r²SCAN+rVV10 single point of a slab, in VASP, 4 runs (28 atoms): 476 to 12,129 s each on 32 vCPUs (AMD EPYC, Intel Xeon).", "r²SCAN+rVV10 single point of a partly opened cut, in VASP, 2 runs (28 atoms): 475 to 1,482 s each on 32 vCPUs (AMD EPYC, Intel Xeon).", "r²SCAN relaxation of the crystal with its guest, in VASP, 2 runs (28 atoms): 982 to 1,934 s each on 32 vCPUs (AMD EPYC)."]}